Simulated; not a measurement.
{"formula": "ScAt3", "space_group": "C2/m", "property": "relaxed structure and formation energy", "method": {"name": "r²SCAN+rVV10", "program": "our DFT code", "known_error": "On layered crystals in our tests, it missed measured formation enthalpies by 0.08 eV per atom and volumes by 1.9% on average."}, "notes": ["A learned potential took the relaxation's first steps, and DFT finished it. No distortion of lower symmetry was looked for, except any that an order of spins or orbitals brings, so the crystal may be unstable against one.", "The values with spin–orbit coupling rest on a further run, with no atom moved. All the others leave it out. In our tests on six compounds, our DFT code and VASP differed by 0.01 eV per atom on average in the coupling's effect on the formation energy.", "The hull is built from a list of measured and predicted phases of these elements, in the same method. Most of those were relaxed by a learned potential and then loosely by DFT, which in a few left the potential's cell as it was.", "A label such as At1 counts that element's sites, in the structure's order.", "Nearly all the compounds of At from which the hull is built are copies of like elements' compounds, so a missing competing phase is likelier than usual.", "Spin–orbit coupling, left out unless a result names it, is strong in At. In our r²SCAN tests it raised four astatides' formation energies by 0.2 eV per At atom, lowered KAtF₄'s by as much, and narrowed the astatides' gaps by up to 0.9 eV.", "Astatine has no stable isotope, so this crystal is radioactive.", "The gap in r²SCAN+rVV10 is typically 20 to 30% too narrow, by our tests.", "With spin–orbit coupling a gap in r²SCAN+rVV10 is usually too narrow, so it needn't be nearer the real one than the gap without."], "caution": "Some of these results are doubtful; see the notes after them.", "values": {"formation_energy_eV_per_atom": -1.153, "energy_above_hull_meV_per_atom": 0, "band_gap_eV": 1.85, "gap_is_direct": true, "least_direct_gap_eV": 1.85, "density_g_per_cm3": 6.79, "volume_Å3_per_atom": 41.26, "magnetic_order": "none", "formation_energy_with_spin_orbit_eV_per_atom": -1.011, "band_gap_with_spin_orbit_eV": 0.95, "least_direct_gap_with_spin_orbit_eV": 1.29, "dimensions_of_bonding": 2, "is_polar": false, "nearest_neighbours_Å": {"Sc–At": 2.97}, "neighbours": {"Sc": "6 At (2 at 2.97 and 4 at 2.98 Å) [ScAt₆ octahedron]", "At1": "2 Sc at 2.98 Å (91° apart)", "At2": "2 Sc at 2.97 and 2.98 Å (91° apart)"}, "lowest_mixture_of_other_formulas": [{"formula": "ScAt4", "space_group": "P-1", "share_of_atoms": 0.625, "formation_energy_eV_per_atom": -0.87, "structure_is_by_analogy": true}, {"formula": "ScAt2", "space_group": "R3m", "share_of_atoms": 0.375, "formation_energy_eV_per_atom": -1.015, "structure_is_by_analogy": true}], "energy_above_that_mixture_meV_per_atom": -228}, "structure": {"cell": {"a": 7.359, "b": 12.741, "c": 7.45, "beta": 109.09}, "sites": [["Sc", "4g", 0, 0.1668, 0], ["At", "4i", 0.238, 0, 0.2495], ["At", "8j", 0.2475, 0.1712, 0.754]], "relaxed_in": "r²SCAN+rVV10", "before_relaxation": {"source": "a guess, made by putting other elements into another crystal's structure, with its cell estimated from like compounds, by learned potentials and a fit to DFT's volumes", "space_group": "C2/m", "cell": {"a": 7.466, "b": 12.929, "c": 7.698, "beta": 108.66}, "sites": [["Sc", "4g", 0, 0.1675, 0], ["At", "4i", 0.2544, 0, 0.2527], ["At", "8j", 0.2485, 0.1655, 0.7444]]}}, "notes_on_the_results": {"notes": ["One compound that might be among its lowest competing phases, Sc₁₂At₂₅ (structure by analogy, space group P-1, with 74 atoms in its primitive cell), went uncalculated, so the energy above the hull may be too low.", "The strongest bonds, judged by their lengths, form layers, and the shortest contact between those is At–At at 4.30 Å.", "The formation energy is relative to hcp Sc (ferromagnetic in r²SCAN+rVV10, unlike the real metal; the moments lower that metal by about 40 meV per Sc atom) and solid At₂ (a calculated form, as the solid has never been made).", "Another structure of this formula, one built by analogy with a form of YI₃, in space group R-3, lies 4 meV per atom below the crystal, which counts as a tie, and has nearly the same volume.", "The relaxed crystal is itself among the listed phases, one built by analogy with a form of YBr₃.", "No moments survive from a start with parallel spins.", "The band gap is direct, at the zone-boundary point k = (0, 1, 0). The valence bands are as high at Γ, to within 0.01 eV. Here k is in the reciprocal axes of the conventional cell."]}, "run_times": {"relaxation_and_ground_state": ["The learned potential PET-MAD, first guess at the structure, which DFT may not use (8 atoms): 14 s on 4 vCPUs (AMD EPYC).", "Our DFT code, r²SCAN+rVV10 single point, 2 runs (8 atoms): 28 s (3×3×3 k-mesh) and 38 s (40 k-points, spin-polarised) on 4 vCPUs.", "Our DFT code, r²SCAN+rVV10 relaxation, 2 runs (8 atoms): 17 s (5×5×5 k-mesh, 2 steps) and 5.0 min (40 k-points, 31 steps) on 16 vCPUs.", "Our DFT code, r²SCAN+rVV10 single point with band energies (8 atoms, 3×3×3 k-mesh, bands at 77 k-points): 20 s on 16 vCPUs (Intel Xeon).", "Our DFT code, r²SCAN+rVV10 single point with band energies (8 atoms, 3×3×3 k-mesh, bands at 10 k-points): 40 s on 4 vCPUs (Intel Xeon).", "Our DFT code, r²SCAN+rVV10+SOC single point with band energies, 2 runs (8 atoms, 3×3×3 k-mesh): 61 s (bands at 10 k-points) and 9.8 min (with a search for the band edges over many further k-points) on 16 vCPUs (Intel Xeon).", "Together these used 4.5 vCPU-hours."]}}